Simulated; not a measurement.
{"series": "Single impacts of Cl at 25 eV on amorphous Si₃N₄, along the normal, aimed at point 1 of an evenly scattered sequence", "what_changes": "the surface's ending or coverage, and with it the atoms at the aim", "about": "These values are gathered from the members' own records, and the series may have further members that aren't given here. A pair of members is compared in the methods that have both. The methods disagree on it if two put it in opposite orders, each by more than any stated margin, and it's otherwise too close to tell if one is within that margin. Signs are counted likewise. A percentage is null where the mean size is within the margin. Agreement between methods doesn't show that they're right.", "quantities": [{"quantity": "the share of its energy that the projectile takes away, in %", "methods_and_checks": ["Each value is from one trajectory of a neutral atom into a slab at rest, by Born–Oppenheimer dynamics in VASP in the functional that is named. It hasn't been checked against measurements. The periodic cells are small, which can change what leaves and the damage. Such cells were tested against much larger ones with Ar, on a learned potential. Where either cell lost an atom off its top, both lost as many in about 70%. The counts of broken bonds differed by 28% of their mean. Bonds are judged by distance."], "members": [{"member": "a rearranged form of amorphous Si₃N₄ with F and NH", "note": "In r²SCAN: The Cl stays, and once relaxed lies 1.3 Å above the host's top, 2.45 Å from the nearest H. Nothing leaves within 331 fs. Once relaxed, the slab's remaining atoms are within 0.8 Å of their places, and no bond between them is broken or new. Its own record lists a doubt.", "r²SCAN": 0.0}, {"member": "a rearranged form of amorphous Si₃N₄ with NH₂ and NH", "note": "In r²SCAN: The Cl stays, and once relaxed lies 1.3 Å beneath the host's top, 2.25 Å from the nearest H. Nothing leaves within 556 fs. Once relaxed, atoms of the slab that have moved by over 1 Å: 1 H (it began 1.4 Å beneath the host's top). The furthest move is 1.05 Å. Bonds between its remaining atoms that are broken: none. New ones: none.", "r²SCAN": 0.0}]}, {"quantity": "the projectile's greatest depth beneath the top layer of Si atoms, in Å", "methods_and_checks": ["Each value is from one trajectory of a neutral atom into a slab at rest, by Born–Oppenheimer dynamics in VASP in the functional that is named. It hasn't been checked against measurements. That layer's height is the one above which the slab at rest has about one such atom per 30 Å²."], "members": [{"member": "a rearranged form of amorphous Si₃N₄ with F and NH", "note": "Its highest Si, which is bonded to 3 N and 1 F, lies 0.5 Å above that layer, and its highest atom of any kind 2.0 Å. Its own record lists a doubt.", "r²SCAN": -1.05}, {"member": "a rearranged form of amorphous Si₃N₄ with NH₂ and NH", "note": "Its highest Si, which is bonded to 4 N, lies 1.3 Å above that layer, and its highest atom of any kind 3.6 Å.", "r²SCAN": 1.59}]}, {"quantity": "the greatest kinetic energy of any of the slab's atoms, in eV", "methods_and_checks": ["Each value is from one trajectory of a neutral atom into a slab at rest, by Born–Oppenheimer dynamics in VASP in the functional that is named. It hasn't been checked against measurements."], "members": [{"member": "a rearranged form of amorphous Si₃N₄ with F and NH", "note": "Its own record lists a doubt.", "r²SCAN": 4.6}, {"member": "a rearranged form of amorphous Si₃N₄ with NH₂ and NH", "r²SCAN": 3.86}]}, {"quantity": "the potential energy at the step with the greatest force on the projectile, in eV", "methods_and_checks": ["Single points in VASP on structures from one r²SCAN trajectory for each member, counted from the slab at rest and the projectile far away. All the methods share those structures, and what an impact leaves is partly chance, so their agreement doesn't make a jump between members a trend. No such energy has been checked against a measurement."], "members": [{"member": "a rearranged form of amorphous Si₃N₄ with F and NH", "note": "Its own record lists a doubt.", "r²SCAN": 10.38, "r²SCAN+rVV10": 10.2, "PBEsol": 9.65, "RPBE": 11.01}, {"member": "a rearranged form of amorphous Si₃N₄ with NH₂ and NH", "r²SCAN": 10.88, "r²SCAN+rVV10": 10.64, "PBEsol": 9.89, "RPBE": 11.54}], "agreement": {"margin": 0.2, "all methods": {"on_each_member's_sign": {"agree": 2, "disagree": 0}, "on_each_pair's_order": {"agree": 1, "disagree": 0}}, "r²SCAN+rVV10 against r²SCAN": {"on_each_member's_sign": {"agree": 2, "disagree": 0}, "on_each_pair's_order": {"agree": 1, "disagree": 0}, "mean_difference": -0.21, "mean_absolute_difference_as_percent_of_the_mean_size": 2.0, "mean_absolute_difference_in_changes_between_members_as_percent_of_their_mean_size": 12.0}, "PBEsol against r²SCAN": {"on_each_member's_sign": {"agree": 2, "disagree": 0}, "on_each_pair's_order": {"agree": 1, "disagree": 0}, "mean_difference": -0.86, "mean_absolute_difference_as_percent_of_the_mean_size": 8.1, "mean_absolute_difference_in_changes_between_members_as_percent_of_their_mean_size": 52.0}, "RPBE against r²SCAN": {"on_each_member's_sign": {"agree": 2, "disagree": 0}, "on_each_pair's_order": {"agree": 1, "disagree": 0}, "mean_difference": 0.645, "mean_absolute_difference_as_percent_of_the_mean_size": 6.1, "mean_absolute_difference_in_changes_between_members_as_percent_of_their_mean_size": 6.0}}}, {"quantity": "the lasting energy of the relaxed slab and of all that left it, in eV", "methods_and_checks": ["Single points in VASP on structures from one r²SCAN trajectory for each member, counted from the slab at rest and the projectile far away. All the methods share those structures, and what an impact leaves is partly chance, so their agreement doesn't make a jump between members a trend. No such energy has been checked against a measurement. The periodic cells are small, which can change what leaves and the damage. Such cells were tested against much larger ones with Ar, on a learned potential. Where either cell lost an atom off its top, both lost as many in about 70%. The counts of broken bonds differed by 28% of their mean. Bonds are judged by distance."], "members": [{"member": "a rearranged form of amorphous Si₃N₄ with F and NH", "note": "Its own record lists a doubt.", "r²SCAN": -0.82, "r²SCAN+rVV10": -0.96, "PBEsol": -1.0, "RPBE": -0.58}, {"member": "a rearranged form of amorphous Si₃N₄ with NH₂ and NH", "r²SCAN": -1.19, "r²SCAN+rVV10": -1.35, "PBEsol": -1.49, "RPBE": -0.97}], "agreement": {"margin": 0.3, "all methods": {"on_each_member's_sign": {"agree": 2, "disagree": 0}, "on_each_pair's_order": {"agree": 1, "disagree": 0}}, "r²SCAN+rVV10 against r²SCAN": {"on_each_member's_sign": {"agree": 2, "disagree": 0}, "on_each_pair's_order": {"agree": 1, "disagree": 0}, "mean_difference": -0.15, "mean_absolute_difference_as_percent_of_the_mean_size": 14.9, "mean_absolute_difference_in_changes_between_members_as_percent_of_their_mean_size": 5.4}, "PBEsol against r²SCAN": {"on_each_member's_sign": {"agree": 2, "disagree": 0}, "on_each_pair's_order": {"agree": 1, "disagree": 0}, "mean_difference": -0.24, "mean_absolute_difference_as_percent_of_the_mean_size": 23.9, "mean_absolute_difference_in_changes_between_members_as_percent_of_their_mean_size": 32.4}, "RPBE against r²SCAN": {"on_each_member's_sign": {"agree": 2, "disagree": 0}, "on_each_pair's_order": {"agree": 1, "disagree": 0}, "mean_difference": 0.23, "mean_absolute_difference_as_percent_of_the_mean_size": 22.9, "mean_absolute_difference_in_changes_between_members_as_percent_of_their_mean_size": 5.4}}}]}